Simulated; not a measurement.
{"formula": "FrGaH3", "space_group": "C2/m", "property": "effective masses", "method": {"name": "r²SCAN without spin–orbit coupling or phonons, as the bare bands' conductivity masses, averaged over each edge's carriers at 300 K", "program": "The DFT code and BoltzTraP2 26.3.1", "known_error": "In our tests against HSE06 with spin–orbit coupling, r²SCAN's mean masses were 8% off for the electrons of 12 semiconductors and 13% off for the holes of nine, which were mostly too light."}, "notes": ["A carrier's mass is the harmonic mean over directions.", "The distance to the next band is the least at one k-point, among the states within 0.1 eV of the edge.", "Coordinates of k are in the reciprocal axes of the conventional cell.", "The remaining notes are on the crystal's structure and ground state.", "Nearly all the compounds of Fr from which the hull is built are copies of like elements' compounds, so a missing competing phase is likelier than usual.", "The gap in r²SCAN is typically 20 to 30% too narrow, by our tests."], "values": {"electron_mass_mₑ": 0.41, "electron_masses_by_direction_mₑ": {"at 3° from a": 0.35, "along b": 0.4, "at 3° from the normal to the ab plane": 0.49}, "electron_density_of_states_mass_mₑ": 0.64, "effective_density_of_conduction_states_at_300_K_per_cm3": 1.3e+19, "conduction_bottom_at": "near k = (0.6, 0, −0.17)", "distance_to_the_next_conduction_band_eV": 1.1, "hole_mass_mₑ": 2.6, "hole_masses_by_direction_mₑ": {"at 17° from a": 1.1, "along b": 5.6, "at 17° from the normal to the ab plane": 8.1}, "hole_density_of_states_mass_mₑ": 3.3, "effective_density_of_valence_states_at_300_K_per_cm3": 1.5e+20, "valence_top_at": "zone-boundary point k = (1, 0, 0)", "distance_to_the_next_valence_band_eV": 1.34}, "structure": {"cell": {"a": 12.854, "b": 6.144, "c": 5.316, "beta": 98.49}, "sites": [["Fr", "4i", 0.1472, 0, 0.2905], ["Ga", "4i", 0.4175, 0, 0.0884], ["H", "4i", 0.3148, 0, 0.8701], ["H", "8j", 0.1016, 0.2895, 0.7449]], "relaxed_in": "r²SCAN", "starting_structure": "a guess, made by putting other elements into another crystal's structure, with its cell estimated from like compounds, by learned potentials and a fit to DFT's volumes"}, "ground_state": {"method": "r²SCAN", "program": "dft", "energy_above_hull_meV_per_atom": 0, "magnetic_order": "none"}, "notes_on_the_results": {"notes": ["The remaining notes are on the crystal's structure and ground state.", "The crystal's relaxation began in space group P-1 with 10 atoms in the primitive cell, and ended within 0.03 Å of the higher symmetry of space group C2/m."]}, "run_times": {"this_property": ["r²SCAN single point with band energies, 5 runs (10 atoms, 48 k-points): from 7 s (bands at 280 k-points) to 18 s (bands at 320 k-points) on 16 vCPUs, summing to 60 s.", "r²SCAN single point with band energies (10 atoms, 48 k-points, bands at 1 k-point): 13 s on 4 vCPUs (Intel Xeon).", "BoltzTraP2, band interpolation and Boltzmann transport (10 atoms, 2 bands, 629 irreducible k-points): 9 s on 4 vCPUs (Intel Xeon).", "Together these used 17 vCPU-minutes."]}}